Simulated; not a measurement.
{"property": "nucleation of a metal on a surface: a small cluster, flat against heaped", "metal": "Fe", "atoms": 5, "substrate": "bare GaN(10-10)", "series": ["Fe clusters on bare GaN(10-10), by the number of atoms", "Clusters of 5 atoms on bare GaN(10-10), by the metal", "Clusters of 5 Fe atoms, by the substrate"], "slab": "The slab was cut from the bulk crystal, with 4 bilayers and a bare, relaxed back. The lowest 2 are held. Its cell has 96 atoms.", "method": "Plane-wave PAW DFT, with a dipole correction, a 2×2 k-mesh and 0.03 eV of Gaussian smearing, from which the energies are extrapolated to none. r²SCAN+rVV10 (cutoff 510 eV) chose the structures. PBEsol (510 eV) and rev-vdW-DF2 (510 eV) relaxed those again wherever they give a value, with no wider search. All are on r²SCAN+rVV10's lattice. In the DFT code each final energy had a search for lower electronic states with collinear spins, which doesn't try every magnetic order. There is no spin–orbit, zero-point or thermal term, and no vibrations were calculated. The free atom is in each method's lowest state, which needn't be the real atom's.", "search": "The learned potentials PET-MAD-S v1.6.0 and PET-OMat-S v1.0.0 (with D3) and a third one relaxed 470 random, grown and altered starts, and any that split or came within 4.3 Å of its periodic image was dropped. r²SCAN+rVV10 at 450 eV on a 1×1 k-mesh shifted off Γ began to relax 22 of their low structures, and went on with 8, of which 4 had the full settings. A potential also chose some of the relaxations' steps, but every structure here ends on DFT's own forces (at most 0.06 eV/Å, or 0.08 in the other relaxed methods).", "definitions": "A cluster is heaped if an atom sits on top of others, or stands over 1.2 Å above one and clearly further from the slab, so an upright one counts. Any other is called flat, and can be tilted, puckered or even three-dimensional. Either may be a saddle. One under which a bond of the slab has parted counts apart, as reacted. Reactions, alloying and defects weren't searched for. But for their difference, the energies are of the lower of flat and heaped, and a positive binding is a gain.", "known_errors": "This method missed our own marks against measurements. In r²SCAN+rVV10, dimers' binding on metals had a median error of 47% (0.09 eV; always guessing the measured median gives 34%), too strong in 6 of 14, with the right sign in 10 of 11 changes over 0.1 eV. Lone atoms' binding, nearly all on metals, had a median error of 26% (0.53 eV; always guessing the measured median gives 15%), too strong in 21 of 26, with the right sign in 48 of 62 changes over 0.1 eV. Whether the flat cluster of six is the lower gave the observed wetting in 50 of 59 pairs, and wrongly said 'wets' in 9 and 'does not wet' in 0, while guessing that metals alone are wetted gets 50. No nitride, silica or passivated face was among these. A search of twice the effort from another seed, on 25 random pairs of this sort, ended over 0.1 eV lower for 8 of 129 structures and as much higher for 1 (by at most 1.2 eV, or 11% of that one's binding against free atoms). It found 6 forms that the first hadn't, and missed 3. With a denser mesh (and a metal one layer thicker) or a wider sheet, the binding per atom of 12 clusters of four against free atoms moved by at most 0.09 eV (2%). Heaped less flat moved by at most 0.11 eV (10% of its mean size), but for one case whose new search missed the lowest heap, by 2.0 eV.", "doubts": ["Some of these results are doubtful; see the notes after them."], "energies_eV": {"heaped less flat, for the whole cluster (positive if flat is lower)": {"r²SCAN+rVV10": 0.86, "PBEsol": 0.63, "rev-vdW-DF2": 0.67}, "binding per atom, against lone adatoms": {"r²SCAN+rVV10": 0.71, "PBEsol": 1.29, "rev-vdW-DF2": 1.05}, "binding of the last atom, against a lone adatom": {"r²SCAN+rVV10": 1.22, "PBEsol": 1.91, "rev-vdW-DF2": 1.68}, "energy per atom over the bulk metal": {"r²SCAN+rVV10": 1.3, "PBEsol": 1.52, "rev-vdW-DF2": 1.34}, "binding per atom, against free atoms": {"r²SCAN+rVV10": 3.58, "PBEsol": 4.13, "rev-vdW-DF2": 3.69}, "binding against two clusters, of 3 and 2 atoms": {"r²SCAN+rVV10": 1.65, "PBEsol": 1.54, "rev-vdW-DF2": 1.3}}, "agreement_on_the_sign": {"heaped less flat, for the whole cluster (positive if flat is lower)": "all 3 methods agree", "binding per atom, against lone adatoms": "all 3 methods agree"}, "structures_in_r²SCAN+rVV10": {"surface_cell_ang": [[10.85, 0.0], [-4.94, 9.09]], "flat": {"shape": "planar", "raised_atoms": 0, "distances_between_neighbours_ang": [2.3, 2.38, 2.39, 2.44, 2.46, 2.47], "each_atom's_nearest_in_the_slab_ang": ["N 1.90", "N 1.89", "Ga 2.69, Ga 2.76", "N 1.97", "N 1.98"], "heights_over_the_clean_slab's_highest_atom_but_H_ang": [1.82, 1.76, 2.37, 1.58, 1.6], "largest_move_of_a_slab_atom_but_H_ang": 0.43, "bader_charge_e": 1.45, "atoms'_Hirshfeld_moments_muB": [3.5, 3.4, 3.2, 3.1, 3.2], "moment_of_the_cell_muB": 16.0, "highest_filled_and_lowest_empty_level_on_the_mesh_from_the_vacuum_eV": [-3.87, -3.62], "binding_within_the_cluster_lifted_off_and_frozen_eV": 7.88, "binding_of_that_frozen_cluster_to_the_slab_eV": 10.03, "distance_to_its_periodic_image_ang": 6.2, "atoms_from_its_middle_ang": ["Fe 0.07 2.28 -0.01", "Fe -2.00 1.29 -0.07", "Fe -0.02 -0.03 0.55", "Fe -0.08 -2.34 -0.25", "Fe 2.02 -1.20 -0.23"], "nearest_slab_atoms_ang": ["N -2.30 0.98 -1.91", "N 0.48 2.51 -1.85", "N 0.18 -3.56 -1.78", "N 2.93 -2.03 -1.78", "Ga -1.31 -0.73 -1.71", "Ga 1.37 0.72 -1.72", "Ga 1.21 -2.23 -2.75", "Ga -1.21 2.30 -2.75", "Ga -1.55 -3.76 -2.64", "N 0.31 -0.52 -2.82", "Ga 4.06 -0.68 -2.65", "Ga -4.04 0.79 -2.67"]}, "heaped": {"shape": "three-dimensional", "raised_atoms": 1, "distances_between_neighbours_ang": [2.3, 2.33, 2.34, 2.36, 2.41, 2.56, 2.87], "each_atom's_nearest_in_the_slab_ang": ["N 1.94", "Ga 2.58, Ga 2.64", "N 1.91", "N 1.96, N 2.00", "N 3.87"], "heights_over_the_clean_slab's_highest_atom_but_H_ang": [1.63, 2.21, 1.64, 1.34, 3.46], "largest_move_of_a_slab_atom_but_H_ang": 0.48, "bader_charge_e": 1.56, "atoms'_Hirshfeld_moments_muB": [3.2, 3.0, 3.3, 3.3, 3.4], "moment_of_the_cell_muB": 16.0, "highest_filled_and_lowest_empty_level_on_the_mesh_from_the_vacuum_eV": [-3.85, -3.37], "binding_within_the_cluster_lifted_off_and_frozen_eV": 8.47, "binding_of_that_frozen_cluster_to_the_slab_eV": 8.59, "distance_to_its_periodic_image_ang": 6.3, "atoms_from_its_middle_ang": ["Fe -0.77 -1.60 -0.43", "Fe -0.25 0.57 0.15", "Fe 1.82 -0.35 -0.41", "Fe -1.43 2.68 -0.72", "Fe 0.63 -1.29 1.41"], "nearest_slab_atoms_ang": ["N 2.32 -1.02 -2.14", "N -0.46 -2.54 -2.09", "N -0.20 3.48 -2.02", "N -2.85 2.08 -1.99", "Ga -1.84 3.34 -3.08", "Ga 0.77 1.74 -1.90", "Ga -1.92 0.31 -1.88", "Ga 0.61 -1.16 -3.02", "Ga 3.46 0.33 -2.92", "Ga -2.23 -2.73 -2.91", "Ga 3.23 -2.69 -1.96", "N -0.31 0.51 -3.04", "Ga 0.44 -4.14 -2.33"]}}, "lone_adatom": {"binding_against_the_free_atom_eV": {"r²SCAN+rVV10": 2.87, "PBEsol": 2.85, "rev-vdW-DF2": 2.64}, "in_r²SCAN+rVV10": {"each_atom's_nearest_in_the_slab_ang": ["N 1.93"], "heights_over_the_clean_slab's_highest_atom_but_H_ang": [1.56], "largest_move_of_a_slab_atom_but_H_ang": 0.4, "bader_charge_e": 0.46, "atoms'_Hirshfeld_moments_muB": [3.8], "moment_of_the_cell_muB": 4.0, "highest_filled_and_lowest_empty_level_on_the_mesh_from_the_vacuum_eV": [-4.74, -3.52]}}, "free_atom's_unpaired_electrons": {"r²SCAN+rVV10": 4.0, "PBEsol": 4.0, "rev-vdW-DF2": 4.0, "HSE06+D3(BJ)": 4.0}, "bulk_metal_cohesive_energy_eV": {"r²SCAN+rVV10": 4.88, "PBEsol": 5.66, "rev-vdW-DF2": 5.03}, "clean_slab_in_r²SCAN+rVV10": {"band_edges_from_the_vacuum_on_a_2x2_mesh_through_Gamma_eV": [-5.87, -3.91]}, "other_runs": "Those of the lone adatom, the clean slab and the other references are in this pair's record of two atoms, and each smaller cluster's in its own.", "notes_on_the_results": {"doubts": ["The lone adatom is only metastable. A separate search found one that stretches or opens a bond of the surface, and is more strongly bound by 0.94 eV in r²SCAN+rVV10 (25% of its binding).", "With 4 Fe a reacted structure lies lower in r²SCAN+rVV10, so the intact ones that the energies use are only metastable.", "The program questioned the state or energy of the flat cluster of 4 in HSE06+D3(BJ) (dispersion_reference_change) and the heaped cluster of 4 in HSE06+D3(BJ) (dispersion_reference_change)."]}, "run_times": ["relaxations with a learned potential, and not DFT, 5 runs (101 atoms): 1 to 21 s each on one shared H100.", "search for a cluster's structures on the learned potential PET-MAD-S v1.6.0 (101 atoms): 665 s on 8 vCPUs (AMD EPYC).", "search for a cluster's structures on the learned potential PET-OMat-S v1.0.0 (101 atoms): 574 s on 8 vCPUs (AMD EPYC).", "r²SCAN+rVV10 points of a first look at a cluster, in the DFT code, 9 runs (101 atoms): 11 to 13 s each on one H100.", "r²SCAN+rVV10 points of a first look at a cluster (first steps chosen on PET-MAD-S v1.6.0, corrected to them), in the DFT code, 11 runs (101 atoms): 19 to 22 s each on one H100.", "r²SCAN+rVV10 points of a first look at a cluster (first steps chosen on PET-OMat-S v1.0.0, corrected to them), in the DFT code, 2 runs (101 atoms): 22 to 26 s each on one H100.", "r²SCAN+rVV10 points that relax a cluster (first steps chosen on PET-MAD-S v1.6.0, corrected to them), in the DFT code, 3 runs (101 atoms): 33 to 44 s each on one H100.", "r²SCAN+rVV10 points that relax a cluster, in the DFT code, 3 runs (101 atoms): 11 to 40 s each on one H100.", "r²SCAN+rVV10 points that relax a cluster (first steps chosen on PET-OMat-S v1.0.0, corrected to them), in the DFT code, 2 runs (101 atoms): 27 to 61 s each on one H100.", "r²SCAN+rVV10 points that relax a cluster, with the search for lower states, in the DFT code, 2 runs (101 atoms): 46 s each on one H100.", "r²SCAN+rVV10 points that relax a cluster, with the search for lower states (first steps chosen on PET-OMat-S v1.0.0, corrected to them), in the DFT code (101 atoms): 78 s on one H100.", "r²SCAN+rVV10 points that relax a cluster, with the search for lower states (first steps chosen on PET-MAD-S v1.6.0, corrected to them), in the DFT code (101 atoms): 72 s on one H100.", "PBEsol points that relax a cluster, with the search for lower states, in the DFT code (101 atoms): 47 s on one H100.", "rev-vdW-DF2 points that relax a cluster, with the search for lower states, in the DFT code (101 atoms): 44 s on one H100.", "r²SCAN+rVV10 single points of a cluster lifted off its slab, with the search for lower states, in the DFT code, 2 runs (5 atoms): 42 to 47 s each on one H100.", "PBEsol points that relax a cluster, with the search for lower states (first steps chosen on PET-OMat-S v1.0.0, corrected to them), in the DFT code (101 atoms): 69 s on one H100.", "rev-vdW-DF2 points that relax a cluster, with the search for lower states (first steps chosen on PET-OMat-S v1.0.0, corrected to them), in the DFT code (101 atoms): 69 s on one H100."]}